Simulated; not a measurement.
{"reaction": "Ru(Me-amd)2(CO)2 + BH3 → RuH(Me-amd)(CO)2 + BH2N(C(CH3)(NCH3))(CH3)", "what": "Exchange of ligands in the gas: Me-amd on Ru changes places with H on the B of BH3.", "abbreviations": {"Me-amd": "N,N'-dimethylacetamidinate, C4H9N2"}, "about": "One reaction of two uncharged molecules in the gas. The first is a precursor for atomic layer or chemical vapour deposition, a fragment of one or the product of its earlier exchanges, and the other a co-reactant, etchant, by-product or radical that it may meet. Such reactions run where doses overlap, and are only analogues of those on a surface. The reaction was listed by rule, so the same pair may react faster in another way, and its molecules may never have been made. Each is taken as a monomer, though some, such as BH3 and many of Al's, dimerise. Formulas show which atoms are joined, and no multiple bonds.", "method": {"program": "PySCF 2.15.1, in Gaussian basis sets with density fitting. Elements beyond Kr have scalar-relativistic core potentials, and lighter ones no relativity.", "search": "The learned potential OrbMol-v2 searched each molecule's shapes, conformers and spins. It sought the path from random guesses with the bonds half made, and by drawing the free molecules together, and followed each saddle down on both sides. Isomers of one complex are taken to interconvert freely.", "structures": "The lowest few forms of each molecule and the lowest path's saddles were relaxed in ωB97X-D3(BJ), in def2-TZVP with def2-SVP on C and H. So were that path's intermediates, and the reactants' complex and the deepest one where the potential binds them by over 34 kJ/mol, in one whole spin. That functional also gave the harmonic vibrations (by finite differences), the dipoles, the Mayer bond orders and the Hirshfeld charges, whose free atoms are spherical, spin-restricted Hartree–Fock ones. A structure that is marked as repeated is ωB97X-V's instead, as are its vibrations.", "energies": "Single points on those structures in def2-TZVPD, with no counterpoise correction. ωB97M-V is the main method, and each molecule has the spin that is lowest in it. Open shells are unrestricted, and so is a singlet saddle, pair's complex or molecule with a partly filled d shell, where ωB97X-D3(BJ) finds that lower. Those states were tested for stability only in that functional, from which the others start. The d⁰ molecules of Cr, Ru and Os were tested too, unless a doubt says otherwise, but are taken as open shells only where all four functionals prefer that by 8 kJ/mol or more, since exact exchange favours it. Other singlet molecules are restricted and untested. r²SCAN has no exact exchange, and usually puts barriers too low. Spin–orbit coupling is left out, but for the levels of free O, OH and halogen atoms, which are from separate first-order PBE0 runs in our DFT code.", "thermal_terms": "Ideal gases at 1 bar, of rigid rotors with unscaled harmonic vibrations, each in one conformer. The entropy of modes under about 100 cm⁻¹ is damped by Grimme's formula. All the methods share these terms.", "rates": "Transition-state theory from the free reactants over each saddle, with Eckart's tunnelling. That is in series with their meeting, as hard spheres 5 Å across, and with the products' parting, by detailed balance with such a meeting (or for a single product, with its falling apart at kT/h). They're forward rates, in the limit of high pressure, with any complex in a steady state. An error of 10 kJ/mol changes one eightfold at 300 °C. The shared entropies' error can be tenfold too, and isn't in the spread."}, "known_errors": ["Against measurements on small molecules, ωB97M-V missed three of our five marks. Its reaction enthalpies are off by 7 kJ/mol on average (8%) in 27 cases with no transition metal, which passed, and by 20 (24%) in 14 with one, which missed. Its 16 rates of abstraction are off threefold on average, which passed. Its 12 other rates are off twentyfold, and their changes between like cases by 106%, which missed. The worst are its only two of transition metals: Ti(NMe2)4 with NH3 is ten million times too slow, for no known reason, and Fe(CO)4 with H2, which changes spin, 20,000 times too fast. Its 20 activation energies are off by 7 kJ/mol (42%), which missed. In that order CCSD(T), which lacks that Ti case, is off by 6%, 16%, elevenfold, eightfold and 21%. Four more cases have no calculated rate. Nearly all the rates are of silanes and germanes, and none is of Mo, W, Ru, Rh or Ir, nor of an exchange between centres, a silylation, an addition to an oxo or a transfer of O.", "In 47 random cases with a rate, most of them small, a separate search from other random starts gave one over ten times higher in 1 (2%), by 300,000 times, and over ten times lower in 2.", "DFT refines only the potential's lowest saddle for a stage, unless that fails. "], "molecules": {"Ru(Me-amd)2(CO)2": {"spin": "singlet", "reacting_bonds": ["Ru–N 2.09 Å, order 0.52; summed over that group's 2 donor atoms, 1.02"], "charges_e": ["Ru +0.42"], "dipole_D": 4.55, "symmetry_number": 2}, "BH3": {"spin": "singlet", "reacting_bonds": ["B–H 1.20 Å, order 0.98"], "charges_e": ["B +0.18"], "dipole_D": 0.0, "symmetry_number": 6}, "RuH(Me-amd)(CO)2": {"repeated": "So it was repeated in ωB97X-V, which gave any structure and vibrations here. ", "spin": "singlet", "reacting_bonds": ["Ru–H 1.54 Å, order 0.95"], "charges_e": ["Ru +0.34"], "dipole_D": 4.01, "symmetry_number": 1}, "BH2N(C(CH3)(NCH3))(CH3)": {"spin": "singlet", "reacting_bonds": ["B–N 1.60 Å, order 0.81; summed over that group's 2 donor atoms, 1.62"], "charges_e": ["B +0.03"], "dipole_D": 4.23, "symmetry_number": 2}}, "reaction_enthalpy_at_298_K_kJ_mol": {"ωB97M-V": -77.9, "PW6B95-D3(BJ)": -90.2, "PBE0-D3(BJ)": -94.1, "r²SCAN-D4": -83.9, "range": "16.2 kJ/mol, 19% of their mean size", "signs": "agree"}, "of_which_zero_point_kJ_mol": 9.5, "reaction_entropy_at_298_K_J_mol_K": 37.1, "ωB97M-V_reaction_free_energy_at_1_bar_kJ_mol": {"100 °C": -92.7, "200 °C": -97.6, "300 °C": -102.6, "400 °C": -107.8}, "paths": [{"whole_spin": "singlet", "tries": 108, "path": "The lowest found. A lower one may exist.", "stages": [{"saddle_between": "the reactants' complex and an intermediate with both the old and the new bonds, by descents on the potential, whose saddle is like this one", "imaginary_mode_cm-1": "220i", "enthalpy_over_the_free_reactants_at_298_K_kJ_mol": {"ωB97M-V": -85.0, "PW6B95-D3(BJ)": -87.5, "PBE0-D3(BJ)": -91.3, "r²SCAN-D4": -88.9, "range": "6.3 kJ/mol, 7% of their mean size", "signs": "agree"}, "of_which_zero_point_kJ_mol": 19.3, "entropy_at_298_K_J_mol_K": -183.3, "parting": ["Ru–N 2.08 Å, order 0.49; summed over that group's 2 donor atoms, 0.66", "B–H 1.23 Å, order 0.92"], "forming": ["Ru–H 2.55 Å, order 0.04", "B–N 1.62 Å, order 0.59"], "charge_on_the_first_reactants_atoms_e": 0.41, "structure_Å": "Ru 0.00 0.00 0.00; C -2.58 1.64 2.11; H -2.76 2.37 1.31; H -3.38 0.88 2.06; H -2.67 2.18 3.07; N -1.26 1.07 1.92; C -0.97 -0.11 2.54; C -1.67 -0.51 3.81; H -1.60 0.32 4.54; H -1.27 -1.42 4.26; H -2.74 -0.67 3.61; N -0.10 -0.84 1.90; C 0.53 -2.04 2.39; H 0.15 -2.92 1.84; H 1.62 -1.98 2.20; H 0.39 -2.21 3.46; C -0.14 2.15 -2.42; H -0.77 2.38 -3.30; H -0.11 3.04 -1.77; H 0.88 1.96 -2.79; N -0.62 0.99 -1.71; C -1.89 0.65 -1.57; C -3.03 1.26 -2.33; H -2.76 1.41 -3.39; H -3.93 0.62 -2.29; H -3.28 2.24 -1.91; N -2.00 -0.28 -0.63; C -3.22 -0.90 -0.19; H -4.06 -0.19 -0.08; H -3.55 -1.70 -0.88; H -3.05 -1.36 0.79; C 1.80 0.56 0.21; O 2.89 0.88 0.27; C 0.54 -1.46 -0.91; O 0.86 -2.40 -1.49; B -0.11 2.20 1.80; H 0.05 2.47 0.60; H 0.90 1.78 2.32; H -0.53 3.20 2.37"}, {"saddle_between": "an intermediate with both the old and the new bonds and the products' complex, by descents on the potential, whose saddle is like this one", "imaginary_mode_cm-1": "316i", "enthalpy_over_the_free_reactants_at_298_K_kJ_mol": {"ωB97M-V": -82.1, "PW6B95-D3(BJ)": -71.2, "PBE0-D3(BJ)": -75.0, "r²SCAN-D4": -72.2, "range": "10.9 kJ/mol, 15% of their mean size", "signs": "agree"}, "of_which_zero_point_kJ_mol": 16.8, "entropy_at_298_K_J_mol_K": -181.5, "parting": ["Ru–N 2.23 Å, order 0.20", "B–H 2.38 Å, order 0.07"], "forming": ["Ru–H 1.61 Å, order 0.84", "B–N 1.53 Å, order 0.81; summed over that group's 2 donor atoms, 1.17"], "charge_on_the_first_reactants_atoms_e": 0.12, "structure_Å": "Ru 0.00 0.00 0.00; C -2.52 -0.84 -1.62; H -2.86 0.16 -1.36; H -2.81 -1.53 -0.81; H -3.01 -1.15 -2.56; N -1.05 -0.82 -1.79; C -0.60 -2.03 -2.39; C -0.72 -3.36 -1.72; H -1.17 -3.26 -0.73; H -1.32 -4.04 -2.34; H 0.28 -3.81 -1.59; N -0.18 -1.80 -3.57; C 0.40 -2.86 -4.38; H -0.36 -3.62 -4.64; H 1.23 -3.37 -3.86; H 0.79 -2.43 -5.31; C 2.86 -0.49 -1.73; H 2.85 -1.08 -2.66; H 3.86 -0.62 -1.26; H 2.77 0.56 -2.02; N 1.78 -0.84 -0.84; C 1.76 -1.94 -0.10; C 2.85 -2.98 -0.12; H 3.72 -2.62 0.45; H 2.52 -3.92 0.33; H 3.19 -3.16 -1.15; N 0.67 -1.99 0.65; C 0.43 -3.00 1.65; H 0.37 -4.02 1.23; H -0.53 -2.79 2.14; H 1.21 -3.01 2.44; C -1.56 0.44 0.91; O -2.52 0.71 1.49; C 0.99 0.91 1.26; O 1.63 1.50 2.02; B -0.55 0.20 -2.81; H 0.60 0.47 -2.88; H -1.38 0.84 -3.39; H -0.16 1.40 -0.79"}], "lowest_complexes_found": [{"what": "the products' complex", "enthalpy_over_the_free_reactants_at_298_K_kJ_mol": {"ωB97M-V": -307.9, "PW6B95-D3(BJ)": -299.0, "PBE0-D3(BJ)": -315.8, "r²SCAN-D4": -302.7, "range": "16.8 kJ/mol, 5% of their mean size", "signs": "agree"}, "entropy_at_298_K_J_mol_K": -200.1, "parting": ["Ru–N 2.13 Å, order 0.36", "B–H 4.10 Å, order 0.02"], "forming": ["Ru–H 1.60 Å, order 0.91", "B–N 1.55 Å, order 0.89"], "other_bonds_between_the_two": ["Ru–B 2.58 Å, order 0.28", "Ru–H 1.78 Å, order 0.34", "N–B 1.55 Å, order 0.90"], "charge_on_the_first_reactants_atoms_e": 0.23}, {"what": "an intermediate with both the old and the new bonds", "enthalpy_over_the_free_reactants_at_298_K_kJ_mol": {"ωB97M-V": -197.3, "PW6B95-D3(BJ)": -196.4, "PBE0-D3(BJ)": -205.9, "r²SCAN-D4": -198.5, "range": "9.5 kJ/mol, 5% of their mean size", "signs": "agree"}, "entropy_at_298_K_J_mol_K": -181.5, "parting": ["Ru–N 2.10 Å, order 0.45", "B–H 1.30 Å, order 0.55"], "forming": ["Ru–H 1.71 Å, order 0.41", "B–N 1.55 Å, order 0.83"], "other_bonds_between_the_two": ["Ru–B 2.49 Å, order 0.28"], "charge_on_the_first_reactants_atoms_e": 0.28}, {"what": "the reactants' complex", "enthalpy_over_the_free_reactants_at_298_K_kJ_mol": {"ωB97M-V": -129.7, "PW6B95-D3(BJ)": -123.2, "PBE0-D3(BJ)": -129.0, "r²SCAN-D4": -122.8, "range": "6.9 kJ/mol, 5% of their mean size", "signs": "agree"}, "entropy_at_298_K_J_mol_K": -176.8, "parting": ["Ru–N 2.09 Å, order 0.49; summed over that group's 2 donor atoms, 0.83", "B–H 1.22 Å, order 0.93"], "forming": ["Ru–H 3.29 Å, order 0.00", "B–N 1.64 Å, order 0.67"], "charge_on_the_first_reactants_atoms_e": 0.43}]}], "rates": {"°C": [100, 200, 300, 400], "log10_rate_constant_cm3_per_molecule_and_s": {"ωB97M-V": [-9.2, -9.2, -9.2, -9.3], "PW6B95-D3(BJ)": [-9.2, -9.2, -9.3, -9.7], "PBE0-D3(BJ)": [-9.2, -9.2, -9.2, -9.5], "r²SCAN-D4": [-9.2, -9.2, -9.3, -9.7], "range": [0.0, 0.0, 0.1, 0.4]}, "ωB97M-V_log10_chance_per_collision": [0.0, 0.0, 0.0, -0.2], "ωB97M-V_limited_at_300_°C_by": "the reactants' meeting, so this is only a ceiling, and the need to line up can make the real rate far lower", "ωB97M-V_tunnelling_factor_at_the_highest_saddle": [1.0, 1.0, 1.0, 1.0]}, "doubts": ["Some of these results are doubtful; see the notes after them."], "notes_on_the_results": {"doubts": ["Its highest saddle lies below the free reactants in electronic energy, where transition-state theory overstates the rate. No barrier was sought on the way into the complex before it.", "At 100 °C and 1 bar a complex's free energy in ωB97M-V is 141 kJ/mol under both the free reactants' and the products'. So once collisions have cooled it the pair can be held there, and the products may come far more slowly than this rate, which counts only free reactants."]}, "run_times": ["search over shapes, conformers and spins, with the learned potential OrbMol-v2 (35 atoms): 506 s on 16 vCPUs (AMD EPYC).", "ωB97X-D3(BJ) relaxations and vibrations, and single points in four functionals, in PySCF (35 atoms): 7,007 s on 32 vCPUs (AMD EPYC).", "search over shapes, conformers and spins, with the learned potential OrbMol-v2, 3 runs (4 to 21 atoms): 12 to 134 s each on 4 vCPUs (AMD EPYC).", "ωB97X-D3(BJ) relaxations and vibrations, and single points in four functionals, in PySCF (4 atoms): 14 s on 4 vCPUs (AMD EPYC).", "ωB97X-D3(BJ) relaxations and vibrations, and single points in four functionals, in PySCF (21 atoms): 1,867 s on 16 vCPUs (AMD EPYC).", "ωB97X-D3(BJ) relaxations and vibrations, and single points in four functionals, in PySCF (18 atoms): 461 s on 8 vCPUs (AMD EPYC).", "search for a reaction's path, with the learned potential OrbMol-v2 (39 atoms): 3,282 s on 16 vCPUs (AMD EPYC).", "ωB97X-D3(BJ) saddle search and vibrations, and single points in four functionals, in PySCF, 2 runs (39 atoms): 6,491 to 7,674 s each on 32 vCPUs (AMD EPYC).", "ωB97X-D3(BJ) relaxation of a complex, its vibrations, and single points in four functionals, in PySCF, 3 runs (39 atoms): 9,947 to 14,929 s each on 32 vCPUs (AMD EPYC).", "ωB97X-V relaxations and vibrations, and single points in four functionals, in PySCF (21 atoms): 2,650 s on 32 vCPUs (AMD EPYC)."]}